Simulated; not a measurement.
{"material": "Cmcm InPO₄(011) on P4/nmm WO₃(001)", "family": "junctions of semiconductors and insulators", "design": {"substrate": "WO3", "film": "InPO4", "fit": 1}, "method": "One abrupt interface between two stoichiometric slabs in vacuum, at 0 K, with the film strained to the substrate. Indices are on the axes of each space group's standard setting. Each crystal was relaxed beforehand in r²SCAN+rVV10 in VASP. The learned potential PET-MAD ranked its faces and endings, and with D3 chose the arrangement, and but for magnetic metals and some other magnets set the film's thinning and inner displacements and each slab's far face, which DFT holds as they are. r²SCAN+rVV10 in our DFT code (PAW, 480 eV, dipole correction) relaxed up to 6 Å on each side of the interface, and the same atoms of each slab alone, for up to three pairs of endings. The values are those of the pair with the highest work of separation less the cost of its two cuts, which is the potential's less what the bare slabs gain in DFT. That pair's bare film is then compared, by its shape, with a table, made once beforehand, of the substrates that this library's calculations relaxed for the same cut of its face. Here the most like of them lies clearly above the lowest in a cell that tiles this one, of those with no more paired anions. So the film is also started from that lowest slab, strained to fit, and relaxed and run in the same way as the search's. It ends 0.21 J/m² lower, so the work of separation, the film's bare levels and the dipole are that film's. The field that carries the film's band edges to the interface in the joined cell is still fitted with the search's own film. Band edges are those of the unstrained bulk crystals in HSE06, plus any spin–orbit shift, lined up by the atoms' potentials in each slab's middle, and followed to the interface along any field there. The spin–orbit shifts of WO₃ and InPO₄ are from r²SCAN in VASP.", "check_against_measurements": {"summary": "The valence offsets were compared with published measurements on 103 pairs, whatever face was measured, and the conduction offsets on 40, many of them derived from measured gaps. They were 0.91 and 0.93 eV off (root mean square). Half of the valence offsets were within 0.38 eV, but 19 missed by over 1 eV, and the worst by 3.9 eV. Sorted afterwards, those with a face that is said to be made neutral by a partly filled plane, or with a warning of a field, did no better than predicting no change, and those with a gap of over 6 eV were about 1.2 eV off. The work and the dipole are unchecked. About a fifth of the library was added after this comparison: most of its magnets, ordered alloys and semimetals, every crystal of over 24 atoms, and those with Pr, Nd or a noble gas.", "properties": {"valence offset": {"bar": "missed, with a mean error in a change of 0.92 eV, against a bar of 0.35 and 1.76 for predicting no change", "least_change_taken_as_resolved": "0.95 eV"}, "conduction offset": {"bar": "missed, with a mean error in a change of 0.70 eV, against a bar of 0.35 and 1.42 for predicting no change", "least_change_taken_as_resolved": "0.95 eV"}}}, "warnings": ["Nothing tests how far the two crystals would react in time, or whether this interface could be grown. Other faces, endings or oxygen contents can give very different values."], "caution": "Some of these results are doubtful; see the notes after them.", "substrate": {"formula": "WO3", "space_group": "P4/nmm", "lattice_lengths_A": [5.302, 5.302, 3.92], "face": "(001)", "cells_in_the_ending": 1, "outer_planes_before_relaxing": "O, WO₄ at 2.0 Å, W at 2.3 Å (the cut goes through a plane of O₂, and leaves it partly filled, with O)", "on_the_relaxed_bare_face": "each element's outermost atom lies at a depth of 0.0 Å for O and 1.7 Å for W", "hse06_gap_eV": 1.66, "r2scan_rvv10_gap_without_spin_orbit_coupling_eV": 0.94, "spin_orbit_coupling_included": true, "bare_ionisation_energy_eV": 8.55, "bare_electron_affinity_eV": 6.88}, "film": {"formula": "InPO4", "space_group": "Cmcm", "lattice_lengths_A": [5.329, 7.944, 6.783], "face": "(011)", "cells_in_the_ending": 1, "outer_planes_before_relaxing": "O₄, P at 0.6 Å, In₂ at 1.1 Å, P at 1.7 Å", "on_the_relaxed_bare_face": "each element's outermost atom lies at a depth of 0.0 Å for O, 0.9 Å for P and 1.4 Å for In", "note": "The lattice lengths are the unstrained crystal's, and the bare levels the strained film's.", "hse06_gap_eV": 4.53, "r2scan_rvv10_gap_without_spin_orbit_coupling_eV": 3.34, "spin_orbit_coupling_included": true, "bare_ionisation_energy_eV": 9.21, "bare_electron_affinity_eV": 4.68}, "fit": "1 cell of InPO₄(011) on 2 of WO₃(001), with [100] along [100], in 56.2 Å² and 180 atoms; the film is strained by +1.5% and −0.5% in the plane and +0.0% along its normal", "values": {"valence_offset_eV": 0.21, "conduction_offset_eV": 3.07, "work_of_separation_J_per_m2": 0.66, "shortest_distance_across_A": 2.06, "interface_dipole_eV": 0.88, "alignment": "staggered (type II), with the lower conduction edge in WO₃ and the higher valence edge in InPO₄"}, "standard_errors": {}, "definitions": {"valence_offset_eV": "The film's valence edge less the substrate's.", "conduction_offset_eV": "The film's conduction edge less the substrate's.", "work_of_separation_J_per_m2": "The energy to part the interface into two relaxed slabs, with the film still strained.", "shortest_distance_across_A": "The shortest distance between an atom of the substrate and one of the film.", "interface_dipole_eV": "How far joining raises the film's levels against the substrate's, from where a common vacuum level puts them."}, "search": ["the learned potential PET-MAD, with D3's dispersion, relaxed 32 placings, and has a work of separation of 0.77 J/m² for this one, against its own bare slabs", "WO₃ ends, before relaxing and in one cell of its face, in O, WO₄ at 2.0 Å, W at 2.3 Å (the cut goes through a plane of O₂, and leaves it partly filled, with O)", "InPO₄ ends, before relaxing and in one cell of its face, in O₄, P at 0.6 Å, In₂ at 1.1 Å, P at 1.7 Å"], "other_endings": [], "bonding": "shortest distance across 2.06 Å (In–O, the film's atom first); contacts within 1.17 times their covalent radii and 0.7 Å of both atoms' shortest: In–O 3.6 per nm² at 2.06–2.15 Å, O–W 3.6 per nm² at 2.20–2.44 Å", "structure": {"cell_A": [[5.302, 0.0, 0.0], [0.0, 10.605, 0.0], [0.0, 0.0, 56.0]], "symbols": "O W O O O O W O O W O O O O W O O W O O O O W O O W O O O O W O O W O O O O W O O W O O O O W O O W O O O O W O O W O O O O W O O W O O O O W O O W O O O O W O O W O O O O W O O W O O O O W O O O O O P In In P O O O O O O O O P In In P O O O O O O O O P In In P O O O O O O O O P In In P O O O O O O O O P In In P O O O O O O O O P In In P O O O O O O O O P In In P O O O O", "substrate_atoms": 96, "positions_from_the_learned_potential_A": [[5.3, 2.65, 7.01], [0.01, 2.65, 8.7], [3.95, 1.3, 8.98], [1.35, 1.3, 8.97], [1.35, 4.01, 8.96], [3.94, 4.0, 8.96], [2.66, 0.0, 9.39], [5.3, 2.66, 11.02], [2.65, 10.6, 11.11], [0.0, 2.65, 12.78], [3.98, 1.33, 13.03], [1.33, 1.33, 13.03], [1.33, 3.98, 13.03], [3.98, 3.98, 13.03], [2.65, 0.0, 13.29], [0.0, 2.65, 14.94], [2.65, 0.0, 15.04], [0.0, 2.65, 16.7], [3.98, 1.33, 16.95], [1.33, 1.33, 16.95], [1.33, 3.98, 16.95], [3.98, 3.98, 16.95], [2.65, 0.0, 17.21], [0.0, 2.65, 18.86], [2.65, 0.0, 18.96], [0.0, 2.65, 20.62], [3.98, 1.33, 20.87], [1.33, 1.33, 20.87], [1.33, 3.98, 20.87], [3.98, 3.98, 20.87], [2.65, 0.0, 21.13], [0.0, 2.65, 22.79], [2.65, 0.0, 22.88], [0.0, 2.65, 24.54], [3.98, 1.33, 24.79], [1.33, 1.33, 24.79], [1.33, 3.98, 24.79], [3.98, 3.98, 24.79], [2.66, 10.6, 25.01], [5.2, 2.9, 26.81], [2.69, 10.5, 26.77], [0.06, 2.48, 28.5], [4.21, 1.12, 28.49], [1.55, 1.5, 28.32], [1.21, 4.13, 28.89], [3.88, 3.82, 29.13], [2.65, 10.49, 28.82], [2.63, 0.66, 30.39], [5.3, 7.95, 7.01], [0.01, 7.96, 8.7], [3.95, 6.6, 8.98], [1.35, 6.6, 8.97], [1.35, 9.31, 8.96], [3.94, 9.3, 8.96], [2.66, 5.3, 9.39], [5.3, 7.96, 11.02], [2.65, 5.3, 11.11], [0.0, 7.95, 12.78], [3.98, 6.63, 13.03], [1.33, 6.63, 13.03], [1.33, 9.28, 13.03], [3.98, 9.28, 13.03], [2.65, 5.3, 13.29], [0.0, 7.95, 14.94], [2.65, 5.3, 15.04], [0.0, 7.95, 16.7], [3.98, 6.63, 16.95], [1.33, 6.63, 16.95], [1.33, 9.28, 16.95], [3.98, 9.28, 16.95], [2.65, 5.3, 17.21], [0.0, 7.95, 18.86], [2.65, 5.3, 18.96], [0.0, 7.95, 20.62], [3.98, 6.63, 20.87], [1.33, 6.63, 20.87], [1.33, 9.28, 20.87], [3.98, 9.28, 20.87], [2.65, 5.3, 21.13], [0.0, 7.95, 22.79], [2.65, 5.3, 22.88], [0.0, 7.95, 24.54], [3.98, 6.63, 24.79], [1.33, 6.63, 24.79], [1.33, 9.28, 24.79], [3.98, 9.28, 24.79], [2.66, 5.29, 25.12], [5.23, 7.93, 26.82], [2.7, 5.26, 26.85], [0.03, 7.81, 28.54], [4.12, 6.48, 28.9], [1.49, 6.77, 28.72], [1.14, 9.42, 28.79], [3.83, 9.12, 28.9], [2.67, 5.15, 29.19], [2.43, 5.41, 30.92], [1.71, 4.24, 48.79], [4.5, 4.26, 48.78], [0.46, 6.44, 48.72], [0.45, 1.29, 48.99], [0.46, 4.92, 48.24], [3.11, 3.12, 47.76], [0.46, 8.1, 47.58], [0.46, 0.97, 47.55], [0.46, 4.85, 46.71], [0.46, 10.04, 47.18], [4.47, 1.56, 46.81], [1.75, 1.56, 46.82], [4.37, 7.33, 46.18], [1.85, 7.33, 46.17], [3.11, 9.47, 46.11], [3.11, 4.31, 46.04], [3.11, 8.05, 45.6], [0.46, 5.99, 45.04], [3.11, 0.76, 45.23], [3.11, 4.02, 44.57], [3.11, 7.82, 44.11], [3.11, 2.56, 44.18], [1.85, 4.71, 43.94], [4.37, 4.71, 43.94], [1.73, 10.46, 43.68], [4.49, 10.46, 43.68], [0.46, 1.99, 43.52], [0.46, 7.36, 43.48], [0.46, 0.55, 43.06], [3.11, 9.13, 42.52], [0.46, 3.83, 42.52], [0.46, 7.12, 41.98], [0.46, 0.3, 41.57], [0.46, 5.67, 41.53], [4.5, 7.82, 41.39], [1.73, 7.82, 41.39], [4.38, 2.91, 41.08], [1.84, 2.91, 41.07], [3.11, 5.06, 40.94], [3.11, 10.43, 40.9], [3.11, 3.62, 40.48], [0.46, 1.6, 39.94], [3.11, 6.9, 39.94], [3.11, 10.18, 39.41], [3.11, 3.37, 38.99], [3.11, 8.74, 38.96], [1.85, 0.28, 38.81], [4.38, 0.28, 38.82], [1.73, 5.98, 38.5], [4.49, 5.98, 38.5], [0.46, 8.13, 38.36], [0.46, 2.89, 38.32], [0.46, 6.68, 37.91], [3.11, 4.66, 37.37], [0.46, 9.97, 37.37], [0.46, 2.65, 36.83], [0.48, 6.42, 36.42], [0.48, 1.2, 36.38], [4.48, 3.32, 36.22], [1.73, 3.34, 36.22], [4.39, 9.12, 35.95], [1.88, 9.11, 35.99], [3.13, 0.69, 35.71], [3.16, 5.99, 35.76], [3.12, 9.82, 35.36], [0.52, 7.75, 34.87], [3.05, 2.46, 34.59], [3.19, 5.77, 34.26], [3.07, 9.55, 33.89], [3.04, 4.34, 33.77], [1.96, 6.56, 33.68], [4.5, 6.38, 33.7], [1.7, 1.76, 32.91], [4.47, 1.72, 33.0], [0.35, 3.87, 32.68], [0.35, 8.9, 33.25], [0.42, 2.39, 32.26], [3.41, 0.0, 32.17], [0.68, 5.8, 32.16], [0.69, 8.89, 31.76], [0.3, 2.24, 30.76], [0.19, 7.54, 31.08], [5.16, 10.03, 31.17], [2.17, 8.98, 31.49]], "relaxed_positions_A": [[5.3, 2.65, 7.01], [0.01, 2.65, 8.7], [3.95, 1.3, 8.98], [1.35, 1.3, 8.97], [1.35, 4.01, 8.96], [3.94, 4.0, 8.96], [2.66, 0.0, 9.39], [5.3, 2.66, 11.02], [2.65, 10.6, 11.11], [0.0, 2.65, 12.78], [3.98, 1.33, 13.03], [1.33, 1.33, 13.03], [1.33, 3.98, 13.03], [3.98, 3.98, 13.03], [2.65, 0.0, 13.29], [0.0, 2.65, 14.94], [2.65, 0.0, 15.04], [0.0, 2.65, 16.7], [3.98, 1.33, 16.95], [1.33, 1.33, 16.95], [1.33, 3.98, 16.95], [3.98, 3.98, 16.95], [2.65, 0.0, 17.21], [0.0, 2.65, 18.86], [2.65, 0.0, 18.96], [0.0, 2.65, 20.62], [3.98, 1.33, 20.87], [1.33, 1.33, 20.87], [1.33, 3.98, 20.87], [3.98, 3.98, 20.87], [2.65, 0.0, 21.13], [0.0, 2.65, 22.79], [2.65, 0.0, 22.88], [0.0, 2.65, 24.54], [3.98, 1.33, 24.79], [1.33, 1.33, 24.79], [1.33, 3.98, 24.79], [3.98, 3.98, 24.79], [2.66, 10.59, 25.01], [5.23, 2.85, 26.73], [2.7, 10.49, 26.76], [0.07, 2.5, 28.45], [4.21, 1.13, 28.45], [1.56, 1.51, 28.28], [1.18, 4.15, 28.77], [3.86, 3.82, 28.98], [2.66, 10.52, 28.81], [2.64, 0.71, 30.36], [5.3, 7.95, 7.01], [0.01, 7.96, 8.7], [3.95, 6.6, 8.98], [1.35, 6.6, 8.97], [1.35, 9.31, 8.96], [3.94, 9.3, 8.96], [2.66, 5.3, 9.39], [5.3, 7.96, 11.02], [2.65, 5.3, 11.11], [0.0, 7.95, 12.78], [3.98, 6.63, 13.03], [1.33, 6.63, 13.03], [1.33, 9.28, 13.03], [3.98, 9.28, 13.03], [2.65, 5.3, 13.29], [0.0, 7.95, 14.94], [2.65, 5.3, 15.04], [0.0, 7.95, 16.7], [3.98, 6.63, 16.95], [1.33, 6.63, 16.95], [1.33, 9.28, 16.95], [3.98, 9.28, 16.95], [2.65, 5.3, 17.21], [0.0, 7.95, 18.86], [2.65, 5.3, 18.96], [0.0, 7.95, 20.62], [3.98, 6.63, 20.87], [1.33, 6.63, 20.87], [1.33, 9.28, 20.87], [3.98, 9.28, 20.87], [2.65, 5.3, 21.13], [0.0, 7.95, 22.79], [2.65, 5.3, 22.88], [0.0, 7.95, 24.54], [3.98, 6.63, 24.79], [1.33, 6.63, 24.79], [1.33, 9.28, 24.79], [3.98, 9.28, 24.79], [2.66, 5.29, 25.08], [5.23, 7.97, 26.73], [2.7, 5.25, 26.83], [0.04, 7.83, 28.47], [4.14, 6.48, 28.78], [1.51, 6.79, 28.6], [1.15, 9.43, 28.73], [3.84, 9.13, 28.87], [2.66, 5.16, 29.03], [2.45, 5.44, 30.77], [1.71, 4.25, 48.64], [4.5, 4.26, 48.64], [0.47, 6.45, 48.57], [0.45, 1.3, 48.84], [0.46, 4.93, 48.09], [3.11, 3.13, 47.61], [0.46, 8.1, 47.43], [0.46, 0.98, 47.4], [0.46, 4.85, 46.56], [0.46, 10.05, 47.03], [4.47, 1.57, 46.66], [1.75, 1.57, 46.67], [4.37, 7.34, 46.03], [1.85, 7.34, 46.02], [3.11, 9.48, 45.97], [3.11, 4.31, 45.89], [3.11, 8.06, 45.45], [0.46, 6.0, 44.89], [3.11, 0.77, 45.08], [3.11, 4.02, 44.42], [3.12, 7.83, 43.96], [3.11, 2.56, 44.03], [1.85, 4.72, 43.79], [4.37, 4.71, 43.79], [1.74, 10.47, 43.53], [4.49, 10.47, 43.53], [0.46, 2.0, 43.37], [0.46, 7.37, 43.33], [0.46, 0.56, 42.91], [3.11, 9.14, 42.37], [0.46, 3.84, 42.38], [0.46, 7.13, 41.84], [0.46, 0.31, 41.42], [0.46, 5.68, 41.39], [4.5, 7.83, 41.24], [1.73, 7.83, 41.25], [4.38, 2.92, 40.93], [1.85, 2.92, 40.93], [3.11, 5.07, 40.79], [3.11, 10.44, 40.75], [3.11, 3.62, 40.34], [0.46, 1.6, 39.8], [3.11, 6.91, 39.8], [3.11, 10.19, 39.26], [3.11, 3.38, 38.84], [3.11, 8.75, 38.81], [1.85, 0.29, 38.66], [4.38, 0.29, 38.67], [1.73, 5.99, 38.35], [4.5, 5.99, 38.35], [0.46, 8.14, 38.21], [0.46, 2.9, 38.17], [0.46, 6.69, 37.76], [3.11, 4.67, 37.22], [0.46, 9.97, 37.22], [0.46, 2.65, 36.68], [0.49, 6.43, 36.27], [0.49, 1.21, 36.23], [4.48, 3.33, 36.07], [1.73, 3.36, 36.07], [4.4, 9.12, 35.81], [1.89, 9.11, 35.86], [3.14, 0.69, 35.54], [3.17, 5.99, 35.6], [3.13, 9.81, 35.22], [0.53, 7.75, 34.73], [3.03, 2.48, 34.46], [3.2, 5.78, 34.1], [3.07, 9.5, 33.75], [3.05, 4.36, 33.6], [1.98, 6.59, 33.53], [4.51, 6.4, 33.53], [1.68, 1.8, 32.8], [4.46, 1.76, 32.87], [0.34, 3.92, 32.53], [0.37, 8.91, 33.09], [0.41, 2.43, 32.14], [3.49, -0.02, 32.09], [0.71, 5.83, 31.98], [0.73, 8.93, 31.61], [0.29, 2.27, 30.63], [0.21, 7.59, 30.89], [5.23, 10.09, 31.04], [2.22, 8.98, 31.35]], "largest_force_eV_per_A": 0.138}, "notes_on_the_results": {"warnings": ["The slab of WO₃ carries a field, by which its levels are put 0.13 eV lower at the interface than in its middle. The values are less sure for that.", "WO₃'s bare levels, and so the dipole, are those of its partly filled plane, and may be far from a real surface's. So may the line-up, where the crystals hardly bond.", "Alone, the slab of InPO₄ has rearranged, moving an atom of O by 1.5 Å. Its bare levels are that slab's, and the work is measured against it.", "The joined cell is the search's own, and wasn't started again from the lower bare film, so it may not be the lowest. A lower one would have a higher work, and could have another line-up and dipole.", "The comparison with measurements had each search's own bare slabs and joined cell, so it doesn't test a work that is found this way."]}, "run_times": ["structure search with the learned potential PET-MAD and D3 (180 atoms): 771 s on 16 vCPUs (AMD EPYC).", "r²SCAN+rVV10 potentials and edges of a bulk crystal in our DFT code, 2 runs (8 to 12 atoms): 8 s each on 16 vCPUs (AMD EPYC, Intel Xeon).", "HSE06 band edges of a bulk crystal in our DFT code, 2 runs (8 to 12 atoms): 5 to 18 s each on 16 vCPUs (AMD EPYC).", "r²SCAN+rVV10 relaxation of a slab in our DFT code, 3 runs (84 to 180 atoms): 111 to 1,194 s each on 16 vCPUs (Intel Xeon).", "r²SCAN+rVV10 single point of a slab in our DFT code, 3 runs (84 to 180 atoms): 61 to 140 s each on 16 vCPUs (AMD EPYC, Intel Xeon).", "r²SCAN+rVV10 relaxation of the film that starts from the table's slab in our DFT code (84 atoms): 190 s on 16 vCPUs (Intel Xeon).", "r²SCAN+rVV10 single point of the film that starts from the table's slab in our DFT code (84 atoms): 58 s on 16 vCPUs (Intel Xeon).", "HSE06 band edges of WO₃, at listed points and over the zone, in our DFT code (8 atoms): 8 s on 16 vCPUs (AMD EPYC).", "HSE06 band edges of InPO₄, at listed points and over the zone, in our DFT code (12 atoms): 13 s on 16 vCPUs (AMD EPYC)."]}